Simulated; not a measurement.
{"step": "cyclo[CCCHCHCHCH]* → CCHCHCHCHC*", "face": "Ru(10-15)", "method": "r²SCAN+rVV10 single points in two plane-wave PAW programs, our DFT code and VASP 6.6.1 (at 600 eV, mostly on its GW or hard potentials, with real-space projectors and from a rough start in RPBE), on a saddle and the minima on its two sides, as rev-vdW-DF2 made them from a learned potential's path. They share the slab of 80 atoms, the k-mesh and the smearing. Both values are without spin, so that they can be compared. rev-vdW-DF2 found no moment at the saddle, though r²SCAN may have a lower, magnetic state. The minima needn't be the lowest states of the reactants and products, and a star marks what is adsorbed. This tests the programs, and says nothing of the functional's own error.", "bonded": {"before": "C to 2 Ru; C to 3 Ru; C to 1 Ru (×4)", "top": "C to 2 Ru (×2); C to 3 Ru; C to 1 Ru (×2)", "after": "C to 3 Ru (×2); C to 1 Ru (×4)"}, "top_above_the_minimum_before_it_eV": {"our DFT code": 0.538, "VASP": 0.538, "difference": "0.000 eV, 0.0% of their mean size"}, "top_above_the_minimum_after_it_eV": {"our DFT code": 1.291, "VASP": 1.293, "difference": "0.002 eV, 0.2% of their mean size"}, "run_times": ["r²SCAN+rVV10 single point on a slab in our DFT code, with a search for lower electronic states, 3 runs (90 atoms): 230 to 468 s each on 16 vCPUs (AMD EPYC, Intel Xeon)."]}